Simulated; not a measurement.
{"property": "how strain changes a point defect's energies", "host": "α-Al2O3", "formula": "Al2O3", "defect": "Y on a site of Al paired with a vacancy of O", "symbol": "Y_Al–v_O", "method": "Plane-wave PAW DFT, in a supercell of 190 sites with one k-point away from Γ, Gaussian smearing of 0.01 eV and no symmetry, at 0 K and without vibrations, dispersion or spin–orbit coupling. Each charge starts from its own lowest site, structure and spin, which a search of many sites, rebonded shapes and random moves had found in r²SCAN and HSE06, without strain and with an older build. HSE06 relaxed the atoms to 0.005 eV/Å without strain, and to 0.01 at each strain of the series. DD-r²SCAN and r²SCAN each moved the atoms again, without strain. Each method has its own lattice and elastic constants, and its cutoff's middle is 510 eV in HSE06, 570 eV in DD-r²SCAN and 570 eV in r²SCAN. DD-r²SCAN is a dielectric-dependent global hybrid on r²SCAN, whose 32.2% of exact exchange is the inverse of r²SCAN's optical permittivity. G₀W₀ gives only the slope of the host's gap, on r²SCAN's orbitals and lattice and among 4×4×4 k-points. Each relaxed cell was searched for lower electronic states, with an open shell's net spin held. A strained one starts from the unstrained structure and magnetic order, so another form may come lower under strain. Dipoles come from the stress less the perfect supercell's, averaged over the defect's own symmetry. Charged formation energies have Kumagai and Oba's correction, with r²SCAN's static permittivity and its slope in the strain. Their dipoles take the band edge's own slope, in place of the program's estimated offset.", "known_error": "Against measurements, and as a share of their mean size, HSE06 missed the volumes of 12 dopants in Si, Ge, GaAs and diamond by 20% on average, the pressure shifts of 16 levels in Si, Ge, GaAs and InP by 19%, and the traceless dipoles of 6 defects in Si and diamond by 26%, with every clear sign right. Most of those levels' shifts are largely the band's own. No other host was checked, and so no oxide or nitride.", "definitions": "Strain and stress are positive in tension. The conventional cell's a lies along x and its b in the plane of x and y, and tensors are listed as xx, yy, zz, yz, xz and xy. The elastic dipole is minus the formation energy's slope in the strain, with the atoms' chemical potentials fixed. The relaxation volume is that energy's slope in the pressure, where 1 Å³ is 6.24 meV/GPa. It's the crystal's change of volume at a fixed number of sites. An atom's listed neighbours are only its nearest, and may leave out bonds that are over about a tenth longer. So these volumes and the series leave out the new site that a vacancy's atom may take elsewhere, which its formation volume and enthalpy would include. A charged defect's values depend on where its electrons go, and have the Fermi level tied to the valence band's top unless they name the conduction band. Where a strain splits either edge, dipoles and slopes take its mean, while the series takes the highest valence state and the lowest conduction one. Under biaxial strain the crystal is a film on the named plane with a free face, and under uniaxial stress a bar along the named direction with free sides, both by linear elasticity. Slopes are for the printed orientation under each equivalent plane or direction. The series takes at each sign the one that lowers the energy most, as if the defect could turn. Each charge is oriented and turned by itself, so the difference of two charges' printed slopes needn't be a level's. The values hold only for the printed form and its copies under the host's symmetry. Any form on an unlike site or along an unlike bond wasn't strained, though it can lie close in energy and have slopes of the other sign.", "notes": ["By the search it can also take the charge -2, -1 and +3, at which it wasn't strained.", "All the methods share a supercell and k-point that needn't have the host's symmetry. Where an unpaired electron has nearly equal orbitals to choose from, that can pick one or turn the dipole."], "host_crystal": {"space_group": "R-3c", "a_b_c_Å": {"HSE06": [4.753, 4.753, 12.98], "DD-r²SCAN": [4.719, 4.719, 12.89], "r²SCAN": [4.759, 4.759, 12.996]}, "volume_per_atom_Å3": {"HSE06": 8.46, "DD-r²SCAN": 8.29, "r²SCAN": 8.5}, "bulk_modulus_GPa": {"HSE06": 258, "DD-r²SCAN": 277, "r²SCAN": 255}, "elastic_constants_in_HSE06_GPa": {"C11": 500, "C12": 166, "C13": 121, "C14": 21, "C24": -21, "C33": 503, "C44": 150, "C56": 21, "C66": 167}, "band_gap_eV": {"HSE06": 8.17, "DD-r²SCAN": 10.51, "r²SCAN": 7.15}, "gap_under_pressure_meV_per_GPa": {"HSE06": 51.3, "DD-r²SCAN": 50.2, "r²SCAN": 49.6, "G₀W₀": 56.8}, "dipole_to_add_per_unit_charge_for_the_conduction_band_in_HSE06_eV": [17.6, 17.6, 5.3, 0.0, 0.0, 0.0]}, "states": [{"charge": 2, "net_spin_μB": 0, "structure_in_HSE06": {"point_group_within_0.1_Å": "1", "in_words": "One Y has 4 O at 2.07 to 2.25 Å, 1 O at 2.51 Å, 1 O at 2.71 Å and 1 Al at 2.98 Å, and lies 0.53 Å from a site of Al, which in the perfect crystal has 6 neighbours at a mean 1.91 Å. One Al lies between the sites, with 3 O at 1.77 to 1.80 Å, 3 O at 1.97 to 2.07 Å and 1 Al at 2.49 Å. A site of O, which in the perfect crystal has 4 neighbours at a mean 1.91 Å, is empty, with 1 Y at 1.35 Å and 2 Al at 2.15 to 2.21 Å from its middle. A site of Al, which in the perfect crystal has 6 neighbours at a mean 1.91 Å, is empty, with 5 O at 1.84 to 2.08 Å from its middle. The host's other largest moves are Al by 0.35 Å.", "nearest_atoms_Å": ["Al -0.20 -0.93 1.71", "Y -0.13 1.44 -0.66", "O -0.98 0.55 1.12", "O -1.12 -2.30 1.04", "O 1.45 -0.92 0.97", "O -1.60 -0.76 -1.26", "O 0.51 -2.22 3.03", "O 0.63 0.40 3.07", "O -1.73 -0.84 3.09", "O -2.04 2.00 -1.22", "O 0.55 -2.15 -1.34", "Al -0.28 -1.07 -2.56", "O 0.79 3.32 -1.20", "Al 2.48 0.48 -2.21", "O 1.30 1.84 1.03", "Al -0.20 -0.88 4.20", "O -0.95 3.12 1.01", "Al -0.24 1.92 2.28"]}, "Bader_charges_and_volumes_in_HSE06": "Y +2.23 e and 12.5 Å³; Al +2.58 e and 3.1 Å³; the perfect host's Al +2.59 e and 3.1 Å³; the perfect host's O -1.72 e and 12.0 Å³", "elastic_dipole_eV": {"HSE06": [13.3, 9.7, 35.4, 0.9, -0.9, -1.3], "DD-r²SCAN": [13.8, 10.2, 36.6, 1.0, -1.0, -1.2], "r²SCAN": [13.3, 9.7, 35.4, 0.9, -0.9, -1.2]}, "relaxation_volume_Å3": {"HSE06": 12.5, "DD-r²SCAN": 12.0, "r²SCAN": 12.5}, "relaxation_volume_with_the_Fermi_level_at_the_conduction_band_Å3": {"HSE06": 28.9, "DD-r²SCAN": 28.1, "r²SCAN": 28.4}, "slopes_of_the_formation_energy": {"meV_per_%_of_biaxial_strain": {"(0 0 1)": {"HSE06": -59, "DD-r²SCAN": -65, "r²SCAN": -63}}, "meV_per_%_of_strain_under_uniaxial_stress": {"[1 0 0]": {"HSE06": -43, "DD-r²SCAN": -44, "r²SCAN": -43}, "[0 1 0]": {"HSE06": -22, "DD-r²SCAN": -24, "r²SCAN": -23}, "[1 1 0]": {"HSE06": 3, "DD-r²SCAN": 0, "r²SCAN": 0}}}}, {"charge": 1, "net_spin_μB": 1, "structure_in_HSE06": {"point_group_within_0.04_Å": "1", "in_words": "One Y has 2 O at 2.07 Å, 3 O at 2.27 to 2.41 Å and 3 Al at 2.91 to 3.00 Å, and lies 0.45 Å from a site of Al, which in the perfect crystal has 6 neighbours at a mean 1.91 Å. A site of O, which in the perfect crystal has 4 neighbours at a mean 1.91 Å, is empty, with 1 Y at 1.52 Å and 3 Al at 2.03 to 2.18 Å from its middle. The largest moments, in μB, are 0.26 on Y, 0.20 on Al and 0.12 on Al.", "nearest_atoms_Å": ["Y -0.72 -0.05 0.22", "Al 1.55 -1.55 -1.15", "Al 1.54 1.35 -1.59", "O -1.79 -1.77 -0.24", "O -1.98 1.52 -0.25", "Al 1.57 1.43 1.24", "O -0.17 -1.39 1.97", "O -0.09 1.23 1.98", "O -2.39 -0.04 1.96", "Al -0.95 -2.86 1.14", "Al -0.92 -0.07 3.21"]}, "Bader_charges_and_volumes_in_HSE06": "Y +1.91 e and 13.3 Å³", "elastic_dipole_eV": {"HSE06": [14.2, 17.4, 14.6, 0.9, 2.1, 0.7], "DD-r²SCAN": [15.2, 18.7, 14.9, 1.0, 2.2, 0.8], "r²SCAN": [14.2, 17.5, 14.4, 0.9, 2.1, 0.7]}, "relaxation_volume_Å3": {"HSE06": 9.6, "DD-r²SCAN": 9.4, "r²SCAN": 9.6}, "relaxation_volume_with_the_Fermi_level_at_the_conduction_band_Å3": {"HSE06": 17.8, "DD-r²SCAN": 17.4, "r²SCAN": 17.6}, "slopes_of_the_formation_energy": {"meV_per_%_of_biaxial_strain": {"(0 0 1)": {"HSE06": -246, "DD-r²SCAN": -267, "r²SCAN": -249}}, "meV_per_%_of_strain_under_uniaxial_stress": {"[1 0 0]": {"HSE06": -63, "DD-r²SCAN": -70, "r²SCAN": -65}, "[0 1 0]": {"HSE06": -93, "DD-r²SCAN": -101, "r²SCAN": -95}, "[1 1 0]": {"HSE06": -102, "DD-r²SCAN": -112, "r²SCAN": -104}}}}, {"charge": 0, "net_spin_μB": 0, "structure_in_HSE06": {"point_group_within_0.1_Å": "1", "in_words": "One Y has 2 O at 2.08 Å, 3 O at 2.28 to 2.42 Å and 4 Al at 2.86 to 2.99 Å, and lies 0.44 Å from a site of Al, which in the perfect crystal has 6 neighbours at a mean 1.91 Å. A site of O, which in the perfect crystal has 4 neighbours at a mean 1.91 Å, is empty, with 1 Y at 1.54 Å and 3 Al at 1.86 to 2.07 Å from its middle.", "nearest_atoms_Å": ["Y 0.41 -0.61 0.22", "Al 0.44 2.03 -1.06", "Al -1.86 0.68 -1.50", "Al -1.96 0.67 1.16", "O 2.44 -0.65 -0.24", "O -0.35 -2.48 -0.25", "O -1.02 -0.70 1.99", "O 1.29 0.55 1.99", "O 1.23 -2.06 1.98", "Al 2.94 0.62 1.13", "Al 0.51 -0.76 3.20"]}, "Bader_charges_and_volumes_in_HSE06": "Y +2.02 e and 11.9 Å³", "elastic_dipole_eV": {"HSE06": [18.5, 18.9, 8.8, 1.6, -1.3, -0.4], "DD-r²SCAN": [19.9, 20.3, 8.9, 1.7, -1.3, -0.4], "r²SCAN": [18.6, 19.0, 8.3, 1.6, -1.3, -0.4]}, "relaxation_volume_Å3": {"HSE06": 9.4, "DD-r²SCAN": 9.3, "r²SCAN": 9.5}, "slopes_of_the_formation_energy": {"meV_per_%_of_biaxial_strain": {"(0 0 1)": {"HSE06": -332, "DD-r²SCAN": -359, "r²SCAN": -337}}, "meV_per_%_of_strain_under_uniaxial_stress": {"[1 0 0]": {"HSE06": -111, "DD-r²SCAN": -121, "r²SCAN": -113}, "[0 1 0]": {"HSE06": -122, "DD-r²SCAN": -132, "r²SCAN": -125}, "[1 1 0]": {"HSE06": -116, "DD-r²SCAN": -127, "r²SCAN": -119}}}}], "levels": [{"transition": "(+2/+1)", "above_the_valence_band_eV": {"HSE06": 3.37, "DD-r²SCAN": 4.35, "r²SCAN": 2.49}, "growth_of_its_distance_from_the_valence_band_meV_per_GPa": {"HSE06": -18, "DD-r²SCAN": -16, "r²SCAN": -18}, "growth_of_its_distance_from_the_conduction_band_meV_per_GPa": {"HSE06": 69, "DD-r²SCAN": 67, "r²SCAN": 68}}, {"transition": "(+1/0)", "above_the_valence_band_eV": {"HSE06": 4.3, "DD-r²SCAN": 5.52, "r²SCAN": 3.6}, "growth_of_its_distance_from_the_valence_band_meV_per_GPa": {"HSE06": -1, "DD-r²SCAN": 0, "r²SCAN": -1}, "growth_of_its_distance_from_the_conduction_band_meV_per_GPa": {"HSE06": 52, "DD-r²SCAN": 51, "r²SCAN": 51}}], "agreement_of_the_methods": "Each of the defect's volumes and slopes has 3 methods. Of the 19 that aren't close to zero, they agree on every sign, and their range is a median 8% of the largest size. They agree on the order of the charges' volumes.", "series_in_HSE06": {"hydrostatic_pressure": {"volume_change_%": [-1.5, 0.0, 1.5], "pressure_GPa": [3.99, 0.0, -3.74], "band_gap_eV": [8.369, 8.17, 7.973], "charge_+2": {"change_in_formation_energy_meV": [294, 0, -301], "the_same_at_the_conduction_band_meV": [692, 0, -695], "mean_distance_from_Y_to_its_4_nearest_O_Å": [2.156, 2.163, 2.17], "mean_distance_from_an_empty_site_of_O_to_its_neighbours_less_any_that_has_left_its_site_Å": [1.884, 1.903, 1.923]}, "charge_+1": {"change_in_formation_energy_meV": [229, 0, -231], "the_same_at_the_conduction_band_meV": [428, 0, -428], "mean_distance_from_Y_to_its_4_nearest_O_Å": [2.165, 2.172, 2.179], "mean_distance_from_an_empty_site_of_O_to_its_neighbours_Å": [1.928, 1.944, 1.959]}, "charge_0": {"change_in_formation_energy_meV": [226, 0, -229], "mean_distance_from_Y_to_its_4_nearest_O_Å": [2.174, 2.181, 2.187], "mean_distance_from_an_empty_site_of_O_to_its_neighbours_Å": [1.837, 1.851, 1.866]}, "(+2/+1)_above_the_valence_band_eV": [3.301, 3.366, 3.436], "(+1/0)_above_the_valence_band_eV": [4.296, 4.299, 4.301]}, "biaxial_strain_on_(0 0 1)": {"strain_%": [-2.0, -1.0, 0.0, 1.0, 2.0], "stress_GPa": [-13.01, -6.29, 0.0, 5.88, 11.37], "volume_change_per_unit_strain": 1.52, "band_gap_eV": [8.594, 8.408, 8.17, 7.843, 7.519], "rise_of_the_valence_top_beyond_its_mean_slope_meV": [222, 88, 0, -2, -6], "charge_+2": {"change_in_formation_energy_meV": [471, 211, 0, -88, -232], "the_same_at_the_conduction_band_meV": [1319, 687, 0, -742, -1534], "mean_distance_from_Y_to_its_4_nearest_O_Å": [2.149, 2.155, 2.163, 2.173, 2.184], "mean_distance_from_an_empty_site_of_O_to_its_neighbours_less_any_that_has_left_its_site_Å": [1.857, 1.88, 1.903, 1.926, 1.952]}, "charge_+1": {"change_in_formation_energy_meV": [687, 327, 0, -253, -520], "the_same_at_the_conduction_band_meV": [1111, 565, 0, -580, -1171], "mean_distance_from_Y_to_its_4_nearest_O_Å": [2.147, 2.159, 2.172, 2.185, 2.198], "mean_distance_from_an_empty_site_of_O_to_its_neighbours_Å": [1.911, 1.927, 1.944, 1.96, 1.976]}, "charge_0": {"change_in_formation_energy_meV": [653, 330, 0, -334, -671], "mean_distance_from_Y_to_its_4_nearest_O_Å": [2.155, 2.168, 2.181, 2.194, 2.207], "mean_distance_from_an_empty_site_of_O_to_its_neighbours_Å": [1.825, 1.837, 1.851, 1.865, 1.879]}, "(+2/+1)_above_the_valence_band_eV": [3.582, 3.482, 3.366, 3.201, 3.078], "(+1/0)_above_the_valence_band_eV": [4.265, 4.302, 4.299, 4.218, 4.148]}, "uniaxial_stress_along_[1 0 0]_unless_another_is_named": {"strain_%": [-1.0, 0.0, 1.0], "stress_GPa": [-4.3, 0.0, 4.23], "volume_change_per_unit_strain": 0.53, "band_gap_eV": [8.242, 8.17, 8.053], "rise_of_the_valence_top_beyond_its_mean_slope_meV": [40, 0, 0], "charge_+2": {"direction": ["[1 1 0]", null, "[1 0 0]"], "change_in_formation_energy_meV": [70, 0, -58], "the_same_at_the_conduction_band_meV": [214, 0, -292], "mean_distance_from_Y_to_its_4_nearest_O_Å": [2.161, 2.163, 2.169], "mean_distance_from_an_empty_site_of_O_to_its_neighbours_less_any_that_has_left_its_site_Å": [1.894, 1.903, 1.912]}, "charge_+1": {"direction": ["[1 0 0]", null, "[1 1 0]"], "change_in_formation_energy_meV": [102, 0, -106], "the_same_at_the_conduction_band_meV": [174, 0, -223], "mean_distance_from_Y_to_its_4_nearest_O_Å": [2.169, 2.172, 2.176], "mean_distance_from_an_empty_site_of_O_to_its_neighbours_Å": [1.943, 1.944, 1.953]}, "charge_0": {"direction": ["[1 0 0]", null, "[0 1 0]"], "change_in_formation_energy_meV": [108, 0, -124], "mean_distance_from_Y_to_its_4_nearest_O_Å": [2.177, 2.181, 2.183], "mean_distance_from_an_empty_site_of_O_to_its_neighbours_Å": [1.843, 1.851, 1.851]}, "(+2/+1)_above_the_valence_band_eV": [3.399, 3.366, 3.319], "(+1/0)_above_the_valence_band_eV": [4.305, 4.299, 4.281]}}, "run_times": ["HSE06 relaxation and search for lower states of the perfect supercell, in the DFT code (190 atoms): 35 s on one H200.", "HSE06 relaxation and search for lower states, in the DFT code, 3 runs (189 atoms): 25 to 31 s each on one H100.", "HSE06 relaxations and searches for lower states under strain of the perfect supercell, in the DFT code (190 atoms): 43 s on one H100.", "HSE06 relaxations and searches for lower states under strain of the perfect supercell, in the DFT code, 4 runs (190 atoms): 38 to 74 s each on one H200.", "HSE06 relaxations and searches for lower states under strain, in the DFT code, 3 runs (189 atoms): 147 to 172 s each on one H100.", "DD-r²SCAN relaxation and search for lower states of the perfect supercell, in the DFT code (190 atoms): 36 s on one H200.", "DD-r²SCAN relaxation and search for lower states, in the DFT code, 3 runs (189 atoms): 36 to 40 s each on one H100.", "r²SCAN relaxation and search for lower states of the perfect supercell, in the DFT code (190 atoms): 118 s on 8 vCPUs (AMD EPYC).", "r²SCAN relaxation and search for lower states, in the DFT code, 3 runs (189 atoms): 177 to 256 s each on 8 vCPUs (AMD EPYC 9755, Intel Xeon 6975P-C)."]}